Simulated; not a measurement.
{"subject": "a clean grain boundary", "material": "RuAl (CsCl type)", "boundary": "Σ53 (6-41)[11-2] symmetric tilt boundary", "method": "Plane-wave PAW DFT in our DFT code, at 0 K, without vibrations or spin–orbit coupling. The cell is a periodic bicrystal of 116 atoms, with two equivalent boundaries about 12 Å apart. r²SCAN relaxed its atoms (to 0.01 eV/Å, from a shaken start in place of the program's test for saddles) and its third vector, with the other two held at r²SCAN's bulk lattice. The boundary's energy is the bicrystal's excess over the perfect crystal, on the same k-points in the plane. The work of separation is the energy to part one boundary into two faces in the same repeat, so it has no plastic work and no larger reconstruction. The faces are as the cut leaves them, and may keep part of the boundary. r²SCAN relaxed the faces on a coarser mesh, and their energy is on the bicrystal's. The values in PBEsol and RPBE are single points on r²SCAN's structures, scaled evenly to each method's own bulk volume. The bicrystal's mesh has 50 k-points, a Gaussian smearing of 0.15 eV is extrapolated to none, and the smooth cutoff's middle is 450 eV in r²SCAN, 450 eV in PBEsol and 450 eV in RPBE. The search for lower electronic states was on for these energies.", "search": "Potentials only proposed the structures. 379 trials, many with annealing, varied the grains' slide and the boundary's number of atoms, in repeats of up to 2 coincidence cells, at the crystal's own composition. Most ran on the learned potential NEP89, and the learned potential PET-MAD ranked the best. The first two searches, which were independent, ended on the same energy. r²SCAN relaxed 5 candidates, and this is the lowest that ended soundly, or the simplest within 0.003 J/m² plus 0.7% of it. The cut is the weakest that the potential found among 111 flat and wavy ones, with the two weakest compared in r²SCAN.", "lab_check": "Our energies of conducting compounds' boundaries have no lab check, as we found no usable measurement.", "our_tests": "These are of samples from all our crystals. Of 62 boundaries searched again, about three times as long and from other seeds, 4 fell by 3 to 5% in energy and no other by over 1%. In 30, grains 1.7 times as thick changed the energy by 1.3% on average (at most 6.5%), and the excess volume by 0.03 Å (10% of its mean). Relaxing 13 again, with no symmetry and the program's own tolerances and test for saddles, left 12 within 0.5%, while one grain of the other transformed. On six, VASP's r²SCAN was within 3% of our DFT code's in the work of separation, and in the energy within 4%, or 0.003 J/m² for a twin of 0.02.", "doubts": ["Its work of separation is an upper bound, as a larger repeat or a further search may find a weaker cut."], "geometry": {"relation": "The upper grain is the lower one turned by 180° about the boundary's normal.", "disorientation_deg": 27.5, "lower_grain's_directions": {"x": "[11-2]", "y": "[7 13 10]"}, "r²SCAN_lattice_constants_A": [2.983, 2.983, 2.983], "in_series": ["symmetric tilt about [11-2], at 27.5° (the tilt angle, which is 0° on (1-10))"]}, "boundary_energy_J_m2": {"r²SCAN": 1.757, "PBEsol": 1.758, "RPBE": 1.561}, "work_of_separation_J_m2": {"r²SCAN": 3.58, "PBEsol": 3.87, "RPBE": 3.04}, "agreement": "The methods agree on the sign of the boundary's energy, and span 11% of r²SCAN's value. The methods agree on the sign of the work of separation, and span 23% of r²SCAN's value.", "r²SCAN_form": {"about": "A bond joins unlike atoms within 3.23 Å, so any between like atoms go uncounted. An atom is disturbed if its nearest shells, of twelve or more atoms, lie, as a root mean square, over a tenth of the shortest bond from their places in either grain. A hole's radius is the distance from its middle to the nearest nucleus. Counts are for one boundary.", "excess_volume_A3_per_A2": 0.35, "repeat_in_coincidence_cells": 1, "repeat's_area_A2": 64.8, "the_boundary's_plane_is": "no mirror or glide plane", "disturbed_atoms_per_nm2": 38.6, "net_bonds_missing_per_nm2": 12.3, "bonds_cut_in_separation_per_nm2": 24.7, "shortest_distances_A": {"bicrystal": {"Al–Al": 2.65, "Al–Ru": 2.35, "Ru–Ru": 2.33}, "bulk": {"Al–Al": 2.98, "Al–Ru": 2.58, "Ru–Ru": 2.98}}, "roomiest_hole's_radius_A": {"bicrystal": 2.25, "bulk": 1.67}}, "r²SCAN_sites": {"about": "The 12 most disturbed of the boundary's unlike sites, and then the bulk's.", "columns": ["element", "height_over_the_boundary_A", "in_each_repeat", "bonds", "shortest_bond_A", "mean_bond_A", "voronoi_volume_A3", "bader_charge_e"], "rows": [["Al", 0.33, 1, 6, 2.35, 2.42, 12.4, 2.04], ["Ru", -0.94, 1, 6, 2.5, 2.68, 13.7, -1.29], ["Ru", 0.3, 1, 7, 2.49, 2.53, 13.0, -2.27], ["Ru", 0.32, 1, 9, 2.54, 2.79, 16.0, -1.85], ["Ru", 1.35, 1, 6, 2.57, 2.66, 14.5, -1.29], ["Al", -1.04, 1, 6, 2.46, 2.59, 14.7, 1.84], ["Al", 0.66, 1, 8, 2.54, 2.73, 16.1, 1.8], ["Al", 0.32, 1, 7, 2.52, 2.57, 14.0, 1.98], ["Al", 1.64, 1, 6, 2.44, 2.61, 14.7, 1.85], ["Ru", -1.08, 1, 7, 2.41, 2.64, 14.6, -1.59], ["Al", 0.51, 1, 9, 2.57, 2.7, 14.6, 1.94], ["Ru", 0.29, 1, 8, 2.5, 2.61, 13.9, -2.15], ["Ru", "bulk", null, 8, 2.58, 2.58, 13.3, -2.12], ["Al", "bulk", null, 8, 2.58, 2.58, 13.3, 2.12]]}, "r²SCAN_other_forms": [{"repeat_in_coincidence_cells": 2, "boundary_energy_J_m2": 1.819, "excess_volume_A3_per_A2": 0.28}, {"repeat_in_coincidence_cells": 1, "boundary_energy_J_m2": 1.854, "excess_volume_A3_per_A2": 0.39}], "r²SCAN_structure": {"about": "The relaxed bicrystal, in Cartesian Å. One boundary lies at z = 12.23, and the other at about 0.", "cell": [[7.307, 0.0, 0.0], [-1.218, 8.866, 0.0], [0.0, 0.0, 24.46]], "atoms": ["Ru 2.46 2.29 0.29", "Ru 4.90 0.61 0.30", "Ru -0.04 4.20 0.32", "Al 0.04 1.55 0.32", "Al 1.34 8.65 0.33", "Al 4.88 3.18 0.51", "Al 2.39 4.83 0.66", "Ru 4.74 5.85 1.35", "Al 0.02 6.56 1.64", "Ru 2.63 7.24 1.79", "Al 4.95 8.30 2.08", "Ru 1.22 0.25 2.20", "Al 3.65 1.12 2.42", "Ru 6.11 1.95 2.48", "Al 1.24 2.80 2.58", "Ru 3.66 3.65 2.80", "Al 6.12 4.42 3.05", "Ru 1.27 5.23 3.28", "Al 3.68 6.06 3.74", "Ru 6.12 6.90 3.79", "Al 1.25 7.75 4.00", "Ru 3.65 8.61 4.21", "Al -0.01 0.58 4.42", "Ru 2.43 1.43 4.57", "Al 4.88 2.27 4.73", "Ru 0.02 3.11 4.93", "Al 2.46 3.91 5.16", "Ru 4.92 4.72 5.42", "Al 0.03 5.58 5.60", "Ru 2.43 6.41 5.86", "Al 4.88 7.27 6.02", "Ru 0.02 8.08 6.24", "Al 3.66 0.06 6.43", "Ru 6.09 0.91 6.64", "Al 1.21 1.74 6.81", "Ru 3.69 2.57 6.99", "Al 6.09 3.41 7.27", "Ru 1.20 4.24 7.45", "Al 3.62 5.07 7.68", "Ru 6.05 5.93 7.87", "Al 1.23 6.69 8.12", "Ru 3.68 7.55 8.28", "Al 6.12 8.42 8.47", "Ru 2.45 0.35 8.65", "Al 4.87 1.22 8.88", "Al 2.46 2.82 9.09", "Ru 0.00 2.10 9.10", "Ru 4.77 3.75 9.55", "Al -0.17 4.62 9.65", "Ru 2.40 5.25 10.15", "Al 4.88 6.19 10.25", "Ru 0.05 7.05 10.39", "Al 2.50 7.89 10.42", "Ru 4.94 8.74 10.70", "Al 1.23 0.79 10.83", "Ru 3.54 1.76 11.15", "Al 6.08 2.45 11.19", "Ru 1.32 3.48 11.29", "Ru 3.63 6.58 12.52", "Ru 1.19 8.25 12.53", "Ru 6.13 4.67 12.55", "Al 6.05 7.32 12.55", "Al 4.75 0.22 12.56", "Al 1.21 5.69 12.74", "Al 3.70 4.04 12.89", "Ru 1.35 3.02 13.58", "Al 6.06 2.31 13.87", "Ru 3.45 1.63 14.02", "Al 1.14 0.57 14.31", "Ru 4.87 8.62 14.43", "Al 2.44 7.74 14.65", "Ru -0.02 6.91 14.71", "Al 4.85 6.07 14.81", "Ru 2.43 5.22 15.03", "Al -0.03 4.44 15.28", "Ru 4.82 3.63 15.51", "Al 2.41 2.81 15.97", "Ru -0.03 1.96 16.02", "Al 4.84 1.12 16.23", "Ru 2.43 0.25 16.44", "Al 6.10 8.28 16.65", "Ru 3.66 7.44 16.80", "Al 1.21 6.60 16.96", "Ru 6.07 5.76 17.16", "Al 3.63 4.95 17.39", "Ru 1.17 4.14 17.65", "Al 6.06 3.29 17.83", "Ru 3.66 2.46 18.09", "Al 1.21 1.60 18.25", "Ru 6.07 0.78 18.47", "Al 2.43 8.81 18.66", "Ru 0.00 7.96 18.87", "Al 4.88 7.13 19.04", "Ru 2.40 6.30 19.22", "Al 0.00 5.46 19.50", "Ru 4.89 4.62 19.68", "Al 2.46 3.80 19.91", "Ru 0.04 2.94 20.10", "Al 4.86 2.17 20.35", "Ru 2.40 1.31 20.51", "Al -0.03 0.45 20.70", "Ru 3.64 8.51 20.88", "Al 1.22 7.64 21.11", "Al 3.63 6.05 21.32", "Ru 6.09 6.77 21.33", "Ru 1.32 5.11 21.78", "Al 6.26 4.24 21.88", "Ru 3.68 3.62 22.38", "Al 1.21 2.68 22.48", "Ru 6.04 1.82 22.62", "Al 3.59 0.98 22.65", "Ru 1.15 0.13 22.93", "Al 4.86 8.07 23.06", "Ru 2.54 7.11 23.38", "Al 0.01 6.42 23.42", "Ru 4.77 5.39 23.52"]}, "notes_on_the_results": {"doubts": ["In r²SCAN, PBEsol and RPBE the cleaved cell is spin-polarised."]}, "run_times": ["search for the boundary's low forms, on the learned potential NEP89 (in LAMMPS) and the learned potential PET-MAD, 2 runs: 614 to 700 s each on 16 vCPUs (AMD EPYC).", "r²SCAN relaxation of the bulk, in our DFT code (2 atoms): 21 s on 16 vCPUs (AMD EPYC).", "r²SCAN relaxation of one form of the boundary, with single points of it and of the perfect crystal, in our DFT code, 4 runs (112 to 116 atoms): 515 to 684 s each on 16 vCPUs (AMD EPYC, Intel Xeon).", "r²SCAN relaxation of one form of the boundary, with single points of it and of the perfect crystal, in our DFT code (236 atoms): 745 s on 32 vCPUs (AMD EPYC).", "r²SCAN single points of the bicrystal and the perfect crystal, in our DFT code, 3 runs (112 to 236 atoms): 1,054 to 2,891 s each on 32 vCPUs (AMD EPYC, Intel Xeon).", "search for the weakest cut, on the learned potential PET-MAD (116 atoms): 136 s on 16 vCPUs (AMD EPYC).", "r²SCAN relaxation and single point of the cleaved cell, in our DFT code, 2 runs (116 atoms): 3,526 to 5,793 s each on 32 vCPUs (AMD EPYC).", "PBEsol relaxation of the bulk, in our DFT code (2 atoms): 11 s on 16 vCPUs (AMD EPYC).", "PBEsol single points of the bicrystal and the perfect crystal, in our DFT code (116 atoms): 310 s on 16 vCPUs (AMD EPYC).", "PBEsol single point of the cleaved cell, in our DFT code (116 atoms): 281 s on 32 vCPUs (AMD EPYC).", "RPBE relaxation of the bulk, in our DFT code (2 atoms): 16 s on 16 vCPUs (AMD EPYC).", "RPBE single points of the bicrystal and the perfect crystal, in our DFT code (116 atoms): 503 s on 16 vCPUs (Intel Xeon).", "RPBE single point of the cleaved cell, in our DFT code (116 atoms): 505 s on 32 vCPUs (AMD EPYC)."]}